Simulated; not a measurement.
{"formula": "BaInTaO5", "space_group": "C2/c", "property": "orbital make-up of the electronic states", "method": {"name": "r²SCAN, with Löwdin's projections of the states", "program": "our DFT code", "known_error": "In our tests on 61 crystals, our DFT code and VASP agreed within 0.05 eV on a centre and 1 point on a share nine times in ten, but another choice of orbitals often changes a share by 10 to 60% of itself, and typically moves a centre by 0.1 eV, or by 0.3 for an early metal's d and 0.7 for a metal's p."}, "notes": ["Our DFT code projects the states on free atoms' orbitals, made orthogonal by Löwdin's method, and our own script averages over energy, so counts and shares are approximate.", "A shell's centre is the mean energy of the middle 80% of its filled states, over all its element's atoms, and its marks are the means around their 10% and 90% points. Its count includes its share of the bonds, so a formally empty shell has one too.", "What a shell has below the lowest energy that is counted, as in the 2s bands of N, O and F, is left out, so its count can be short.", "Energies are from the valence-band top, and states are counted down to −12 eV, or −17 for Ba 5p and In 5s. A shell may have gaps between its marks, so its centre is a mean and needn't be a level. Weight in a distant band can pull a mark far out, and the centre too.", "The shares of the highest filled and the lowest empty state are means over any states that are degenerate with them. Those within 0.3 eV can differ, since a flatter band nearby can outweigh that state.", "The rest of the states lies in shells that aren't named, such as most elements' outer s, or in no orbital, as between the atoms. At the lowest empty state it is so large that the named shells are a poor description. Most metals' empty p shells aren't projected on, so their neighbours' counts and shares take in part of that weight.", "The empty d shell of Ba is projected on for the shares, and not for the counts.", "The d shell of Ba is wide enough to take in part of the neighbours' states, so its weight in the filled states can be too high.", "These states are calculated without spin–orbit coupling, which would split Ba 5p, In 5p and Ta 5d.", "The remaining notes are on the crystal's structure and ground state.", "In a wide-gap oxide of Ti, V, Nb, Ta, Mo or W, the gap in r²SCAN is typically 0 to 15% below the measured edge of absorption, by our tests."], "structure": {"cell": {"a": 7.218, "b": 9.798, "c": 7.71, "beta": 113.15}, "sites": [["Ba", "4e", 0, 0.3272, 0.25], ["In", "4e", 0, 0.691, 0.25], ["Ta", "4a", 0, 0, 0], ["O", "4e", 0, 0.0471, 0.25], ["O", "8f", 0.0939, 0.1907, 0.5827], ["O", "8f", 0.2143, 0.4416, 0.9186]], "relaxed_in": "r²SCAN", "starting_structure": "a guess, made by putting other elements into a known structure and scaling its cell"}, "values": {"filled_shells": {"Ba 5p": {"electrons_per_atom": 5.9, "centre_eV": -10.25, "lower_mark_eV": -10.5, "upper_mark_eV": -9.1}, "In 5s": {"electrons_per_atom": 0.5, "centre_eV": -4.92, "lower_mark_eV": -5.5, "upper_mark_eV": -2.7}, "In 5p": {"electrons_per_atom": 0.8, "centre_eV": -2.93, "lower_mark_eV": -4.9, "upper_mark_eV": -1.2}, "Ta 5d": {"electrons_per_atom": 2.3, "centre_eV": -3.34, "lower_mark_eV": -5.0, "upper_mark_eV": -1.9}, "O 2p": {"electrons_per_atom": 5.0, "centre_eV": -1.92, "lower_mark_eV": -4.2, "upper_mark_eV": -0.5}}, "shares_within_0.3_eV_of_the_valence_band_top_percent": {"O 2p": 95, "Ba 5d": 1, "In 5p": 1, "Ta 5d": 1, "the rest": 2}, "shares_within_0.3_eV_of_the_conduction_band_bottom_percent": {"In 5s": 29, "Ta 5d": 20, "O 2p": 11, "Ba 5d": 3, "In 5p": 1, "the rest": 36}, "shares_of_the_highest_filled_state_percent": {"O 2p": 96, "Ba 5d": 1, "Ta 5d": 1, "In 5p": 1, "the rest": 2}, "shares_of_the_lowest_empty_state_percent": {"In 5s": 29, "Ta 5d": 18, "O 2p": 9, "Ba 5d": 3, "the rest": 41}}, "ground_state": {"method": "r²SCAN", "program": "our DFT code", "energy_above_hull_meV_per_atom": 96, "magnetic_order": "none"}, "notes_on_the_results": {"notes": ["The highest energy at which Ba 5p holds most of the states is −9.96 eV, and the next band begins 4.30 eV above that."]}, "run_times": {"this_property": ["Our DFT code, r²SCAN single point with density of states, 2 runs (16 atoms, 100 k-points, 800-point k-mesh for the density of states): 34 to 35 s each on 16 vCPUs (AMD EPYC).", "Of these, the runs added for the analysis of the shells (methods run: r²SCAN) used 9.1 vCPU-minutes.", "Of these, the runs added for the analysis of the band edges (methods run: r²SCAN) used 9.3 vCPU-minutes.", "A calculation may also rest on runs that weren't added for it."]}}